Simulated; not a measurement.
{"formula": "FrNaHgSe2", "space_group": "Cmme", "property": "Bader charges", "method": {"name": "r²SCAN+rVV10, with Bader's analysis of the density", "program": "our DFT code", "known_error": "In our tests on over 100 crystals, our DFT code's and VASP's mean charges of an element differed by 0.01 e in the median, and by about 0.3 e at most, in perchlorates, where our DFT code's match a calculation with all the electrons."}, "notes": ["A Bader charge is not an oxidation state: in a salt it's usually smaller, and in an alloy it also counts how the atoms share the space.", "Our own script averages the atoms' charges, and gives any maximum of the density on a bond between two like atoms of a non-metal or metalloid to those atoms.", "The values leave out spin–orbit coupling.", "The remaining notes are on the crystal's structure and ground state.", "Nearly all the compounds of Fr from which the hull is built are copies of like elements' compounds, so a missing competing phase is likelier than usual.", "The gap in r²SCAN+rVV10 is typically 20 to 30% too narrow, by our tests."], "structure": {"cell": {"a": 6.697, "b": 15.258, "c": 6.506}, "sites": [["Fr", "4g", 0, 0.25, 0.2624], ["Na", "4a", 0.25, 0, 0], ["Hg", "4d", 0, 0, 0.5], ["Se", "8m", 0, 0.116, 0.7601]], "relaxed_in": "r²SCAN+rVV10", "starting_structure": "a guess, made by putting other elements into another crystal's structure, with its cell estimated from like compounds, by learned potentials and a fit to DFT's volumes"}, "values": {"mean_charges_e": {"Fr": 0.81, "Na": 0.83, "Hg": 0.22, "Se": -0.93}, "mean_basin_volumes_Å3": {"Fr": 43.8, "Na": 10.1, "Hg": 29.7, "Se": 41.4}}, "ground_state": {"method": "r²SCAN+rVV10", "program": "our DFT code", "energy_above_hull_meV_per_atom": 0, "magnetic_order": "none"}, "run_times": {"this_property": ["Our DFT code, r²SCAN+rVV10 single point with Bader charges (10 atoms, 120 k-points): 66 s on 4 vCPUs (Intel Xeon)."]}}